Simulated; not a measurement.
{"material": "P-3m1 HfS₂(0001) on P6₃/mmc LiO(0001)", "family": "junctions of semiconductors and insulators", "design": {"substrate": "LiO", "film": "HfS2", "fit": 1}, "method": "One abrupt interface between two stoichiometric slabs in vacuum, at 0 K, with the film strained to the substrate. Indices are on the axes of each space group's standard setting. Each crystal was relaxed beforehand in r²SCAN+rVV10 in VASP. The learned potential PET-MAD ranked its faces and endings, and with D3 chose the arrangement, and but for magnetic metals and some other magnets set the film's thinning and inner displacements and each slab's far face, which DFT holds as they are. r²SCAN+rVV10 in our DFT code (PAW, 480 eV, dipole correction) relaxed up to 6 Å on each side of the interface, and the same atoms of each slab alone, for up to three pairs of endings. The values are those of the pair with the highest work of separation less the cost of its two cuts, which is the potential's less what the bare slabs gain in DFT. Band edges are those of the unstrained bulk crystals in HSE06, plus any spin–orbit shift from r²SCAN in VASP, lined up by the atoms' potentials in each slab's middle, and followed to the interface along any field there.", "check_against_measurements": {"summary": "The valence offsets were compared with published measurements on 103 pairs, whatever face was measured, and the conduction offsets on 40, many of them derived from measured gaps. They were 0.91 and 0.93 eV off (root mean square). Half of the valence offsets were within 0.38 eV, but 19 missed by over 1 eV, and the worst by 3.9 eV. Sorted afterwards, those with a face that is said to be made neutral by a partly filled plane, or with a warning of a field, did no better than predicting no change, and those with a gap of over 6 eV were about 1.2 eV off. The work and the dipole are unchecked. About a fifth of the library was added after this comparison: most of its magnets, ordered alloys and semimetals, every crystal of over 24 atoms, and those with Pr, Nd or a noble gas.", "properties": {"valence offset": {"bar": "missed, with a mean error in a change of 0.92 eV, against a bar of 0.35 and 1.76 for predicting no change", "least_change_taken_as_resolved": "0.95 eV"}, "conduction offset": {"bar": "missed, with a mean error in a change of 0.70 eV, against a bar of 0.35 and 1.42 for predicting no change", "least_change_taken_as_resolved": "0.95 eV"}}}, "warnings": ["Nothing tests how far the two crystals would react in time, or whether this interface could be grown. Other faces, endings or oxygen contents can give very different values."], "caution": "Some of these results are doubtful; see the notes after them.", "substrate": {"formula": "LiO", "space_group": "P6_3/mmc", "lattice_lengths_A": [3.1, 3.1, 7.562], "face": "(0001)", "cells_in_the_ending": 2, "outer_planes_before_relaxing": "Li, O₂ at 1.1 Å, Li₂ at 1.9 Å, O₂ at 2.7 Å", "on_the_relaxed_bare_face": "each element's outermost atom lies at a depth of 0.0 Å for Li and 0.6 Å for O", "hse06_gap_eV": 4.36, "r2scan_rvv10_gap_without_spin_orbit_coupling_eV": 2.72, "spin_orbit_coupling_included": false, "bare_ionisation_energy_eV": 4.11, "bare_electron_affinity_eV": -0.25}, "film": {"formula": "HfS2", "space_group": "P-3m1", "lattice_lengths_A": [3.63, 3.63, 5.885], "face": "(0001)", "cells_in_the_ending": 1, "outer_planes_before_relaxing": "S, Hf at 1.4 Å, S at 2.9 Å", "on_the_relaxed_bare_face": "each element's outermost atom lies at a depth of 0.0 Å for S and 1.5 Å for Hf", "note": "The lattice lengths are the unstrained crystal's, and the bare levels the strained film's.", "hse06_gap_eV": 1.85, "r2scan_rvv10_gap_without_spin_orbit_coupling_eV": 1.33, "spin_orbit_coupling_included": true, "bare_ionisation_energy_eV": 6.77, "bare_electron_affinity_eV": 4.92}, "fit": "3 cells of HfS₂(0001) on 4 of LiO(0001), with [01-10] along [11-20], in 33.3 Å² and 116 atoms; the film is strained by −1.4% and −1.4% in the plane and +0.8% along its normal", "values": {"valence_offset_eV": -0.37, "conduction_offset_eV": -2.88, "work_of_separation_J_per_m2": 0.49, "shortest_distance_across_A": 2.72, "interface_dipole_eV": 2.29, "alignment": "staggered (type II), with the lower conduction edge in HfS₂ and the higher valence edge in LiO"}, "standard_errors": {}, "definitions": {"valence_offset_eV": "The film's valence edge less the substrate's.", "conduction_offset_eV": "The film's conduction edge less the substrate's.", "work_of_separation_J_per_m2": "The energy to part the interface into two relaxed slabs, with the film still strained.", "shortest_distance_across_A": "The shortest distance between an atom of the substrate and one of the film.", "interface_dipole_eV": "How far joining raises the film's levels against the substrate's, from where a common vacuum level puts them."}, "search": ["the learned potential PET-MAD, with D3's dispersion, relaxed 32 placings, and has a work of separation of 0.83 J/m² for this one", "LiO(0001) is made neutral by a partly filled outer plane, and ends, before relaxing and in 2 cells of its face, in Li, O₂ at 1.1 Å, Li₂ at 1.9 Å, O₂ at 2.7 Å", "HfS₂ ends, before relaxing and in one cell of its face, in S, Hf at 1.4 Å, S at 2.9 Å"], "other_endings": [], "bonding": "shortest distance across 2.72 Å (S–Li, the film's atom first); contacts within 1.17 times their covalent radii and 0.7 Å of both atoms' shortest: S–Li 6.0 per nm² at 2.72 Å", "structure": {"cell_A": [[-6.201, 0.0, 0.0], [3.1, -5.37, 0.0], [0.0, 0.0, 56.0]], "symbols": "Li O O Li Li O O Li Li O O Li Li O O Li Li O O Li Li O O Li Li O O Li Li O O Li Li O O Li Li O O Li Li O O Li Li O O Li Li O O Li Li O O Li Li O O Li Li O O Li Li O O Li Li O O Li Li O O Li Li O O Li S Hf S S Hf S S Hf S S Hf S S Hf S S Hf S S Hf S S Hf S S Hf S S Hf S S Hf S S Hf S", "substrate_atoms": 80, "positions_from_the_learned_potential_A": [[1.52, -2.71, 7.61], [-1.48, -0.86, 8.34], [-3.14, -3.61, 8.19], [-0.08, -1.84, 9.1], [-1.46, -4.42, 8.87], [-1.53, -0.89, 9.87], [-3.13, -3.59, 9.72], [-4.64, -2.68, 10.89], [-1.56, -2.69, 10.9], [-0.0, -1.79, 12.01], [-1.55, -4.48, 12.01], [-1.55, -0.9, 12.78], [-3.1, -3.58, 12.78], [-0.0, -1.79, 13.55], [-1.55, -4.48, 13.55], [1.55, -2.69, 14.67], [-1.55, -2.69, 14.67], [-1.55, -0.9, 15.79], [-3.1, -3.58, 15.79], [-0.0, -1.79, 16.56], [-1.55, -4.48, 16.56], [-1.55, -0.9, 17.33], [-3.1, -3.58, 17.33], [1.55, -2.69, 18.45], [-1.55, -2.69, 18.45], [-0.0, -1.79, 19.57], [-1.55, -4.48, 19.57], [-1.55, -0.9, 20.34], [-3.1, -3.58, 20.34], [-0.0, -1.79, 21.09], [-1.55, -4.48, 21.08], [1.53, -2.7, 22.26], [-1.54, -2.68, 22.27], [-1.57, -0.91, 23.37], [-3.08, -3.57, 23.25], [0.07, -1.74, 24.29], [-1.62, -4.52, 24.06], [-1.62, -0.94, 24.88], [-3.04, -3.56, 24.76], [-1.6, -2.73, 25.67], [-0.03, -0.02, 7.61], [0.07, -3.54, 8.34], [-4.69, -0.92, 8.19], [1.47, -4.53, 9.1], [-3.01, -1.73, 8.87], [0.02, -3.57, 9.87], [-4.68, -0.91, 9.72], [-3.09, -5.37, 10.89], [-3.11, -0.01, 10.9], [1.55, -4.48, 12.01], [-3.1, -1.79, 12.01], [-0.0, -3.58, 12.78], [-4.65, -0.9, 12.78], [1.55, -4.48, 13.55], [-3.1, -1.79, 13.55], [0.0, 0.0, 14.67], [-3.1, 0.0, 14.67], [-0.0, -3.58, 15.79], [-4.65, -0.9, 15.79], [1.55, -4.48, 16.56], [-3.1, -1.79, 16.56], [-0.0, -3.58, 17.33], [-4.65, -0.9, 17.33], [0.0, 0.0, 18.45], [-3.1, 0.0, 18.45], [1.55, -4.48, 19.57], [-3.1, -1.79, 19.57], [-0.0, -3.58, 20.34], [-4.65, -0.9, 20.34], [1.55, -4.48, 21.09], [-3.1, -1.79, 21.08], [-0.02, -0.01, 22.26], [0.01, -5.37, 22.27], [-0.02, -3.6, 23.31], [-4.63, -0.89, 23.25], [1.63, -4.44, 24.28], [-3.17, -1.84, 24.08], [-0.06, -3.62, 24.82], [-4.59, -0.86, 24.76], [-3.15, -0.03, 25.66], [1.04, -5.36, 48.39], [-1.02, -5.36, 46.93], [0.01, -3.57, 45.47], [1.04, -5.36, 42.46], [-1.02, -5.36, 41.0], [0.01, -3.57, 39.54], [1.04, -5.36, 36.53], [-1.02, -5.36, 35.07], [0.01, -3.57, 33.61], [1.04, -5.35, 30.63], [-1.04, -5.36, 29.2], [0.0, -3.57, 27.71], [-5.16, -1.78, 48.39], [-1.02, -1.78, 46.93], [-3.09, -5.36, 45.47], [-5.16, -1.78, 42.46], [-1.02, -1.78, 41.0], [-3.09, -5.36, 39.54], [-5.16, -1.78, 36.53], [-1.02, -1.78, 35.07], [-3.09, -5.36, 33.61], [-5.15, -1.8, 30.63], [-1.01, -1.76, 29.2], [-3.08, -5.37, 27.69], [-2.06, -3.57, 48.39], [-4.13, -3.57, 46.93], [-3.09, -1.78, 45.47], [-2.06, -3.57, 42.46], [-4.12, -3.57, 41.0], [-3.09, -1.78, 39.54], [-2.06, -3.57, 36.53], [-4.12, -3.57, 35.07], [-3.09, -1.78, 33.61], [-2.06, -3.56, 30.63], [-4.11, -3.59, 29.17], [-3.09, -1.78, 27.69]], "relaxed_positions_A": [[1.52, -2.71, 7.61], [-1.48, -0.86, 8.34], [-3.14, -3.61, 8.19], [-0.08, -1.84, 9.1], [-1.46, -4.42, 8.87], [-1.53, -0.89, 9.87], [-3.13, -3.59, 9.72], [-4.64, -2.68, 10.89], [-1.56, -2.69, 10.9], [0.0, -1.79, 12.01], [-1.55, -4.48, 12.01], [-1.55, -0.9, 12.78], [-3.1, -3.58, 12.78], [0.0, -1.79, 13.55], [-1.55, -4.48, 13.55], [1.55, -2.69, 14.67], [-1.55, -2.69, 14.67], [-1.55, -0.9, 15.79], [-3.1, -3.58, 15.79], [0.0, -1.79, 16.56], [-1.55, -4.48, 16.56], [-1.55, -0.9, 17.33], [-3.1, -3.58, 17.33], [1.55, -2.69, 18.45], [-1.55, -2.69, 18.45], [0.0, -1.79, 19.57], [-1.55, -4.48, 19.57], [-1.55, -0.9, 20.34], [-3.1, -3.58, 20.34], [-0.0, -1.79, 21.1], [-1.55, -4.48, 21.09], [1.53, -2.7, 22.24], [-1.53, -2.67, 22.26], [-1.56, -0.9, 23.41], [-3.08, -3.57, 23.29], [0.08, -1.74, 24.29], [-1.61, -4.51, 24.06], [-1.61, -0.93, 24.92], [-3.04, -3.55, 24.79], [-1.59, -2.71, 25.69], [-0.03, -0.02, 7.61], [0.07, -3.54, 8.34], [-4.69, -0.92, 8.19], [1.47, -4.53, 9.1], [-3.01, -1.73, 8.87], [0.02, -3.57, 9.87], [-4.68, -0.91, 9.72], [-3.09, -5.37, 10.89], [-3.11, -0.01, 10.9], [1.55, -4.48, 12.01], [-3.1, -1.79, 12.01], [0.0, -3.58, 12.78], [-4.65, -0.9, 12.78], [1.55, -4.48, 13.55], [-3.1, -1.79, 13.55], [0.0, 0.0, 14.67], [-3.1, 0.0, 14.67], [0.0, -3.58, 15.79], [-4.65, -0.9, 15.79], [1.55, -4.48, 16.56], [-3.1, -1.79, 16.56], [0.0, -3.58, 17.33], [-4.65, -0.9, 17.33], [0.0, 0.0, 18.45], [-3.1, 0.0, 18.45], [1.55, -4.48, 19.57], [-3.1, -1.79, 19.57], [0.0, -3.58, 20.34], [-4.65, -0.9, 20.34], [1.55, -4.48, 21.1], [-3.1, -1.79, 21.09], [-0.02, -0.01, 22.24], [0.02, -5.36, 22.26], [-0.02, -3.59, 23.36], [-4.63, -0.89, 23.29], [1.63, -4.43, 24.29], [-3.16, -1.83, 24.08], [-0.06, -3.61, 24.87], [-4.59, -0.86, 24.79], [-3.14, -0.03, 25.69], [1.04, -5.36, 48.47], [-1.03, -5.36, 47.01], [0.01, -3.57, 45.56], [1.04, -5.36, 42.55], [-1.02, -5.36, 41.09], [0.01, -3.58, 39.63], [1.04, -5.36, 36.61], [-1.02, -5.36, 35.15], [0.01, -3.58, 33.69], [1.04, -5.36, 30.71], [-1.05, -5.36, 29.27], [-0.0, -3.57, 27.78], [-5.16, -1.78, 48.47], [-1.03, -1.78, 47.01], [-3.09, -5.36, 45.56], [-5.16, -1.78, 42.55], [-1.02, -1.78, 41.09], [-3.09, -5.37, 39.63], [-5.16, -1.78, 36.61], [-1.02, -1.78, 35.15], [-3.09, -5.37, 33.69], [-5.15, -1.8, 30.71], [-1.02, -1.77, 29.27], [-3.09, -5.37, 27.77], [-2.06, -3.57, 48.47], [-4.13, -3.57, 47.01], [-3.09, -1.78, 45.56], [-2.06, -3.57, 42.55], [-4.13, -3.57, 41.09], [-3.09, -1.78, 39.63], [-2.06, -3.57, 36.61], [-4.13, -3.57, 35.15], [-3.09, -1.78, 33.69], [-2.07, -3.57, 30.71], [-4.12, -3.59, 29.24], [-3.09, -1.78, 27.76]], "largest_force_eV_per_A": 0.032}, "notes_on_the_results": {"warnings": ["LiO's bare levels, and so the dipole, are those of its partly filled plane, and may be far from a real surface's. So may the line-up, where the crystals hardly bond.", "The joined cell has next to no gap in r²SCAN, so the offsets depend on how the states there are filled."]}, "run_times": ["structure search with the learned potential PET-MAD and D3 (116 atoms): 212 s on 16 vCPUs (AMD EPYC).", "r²SCAN+rVV10 potentials and edges of a bulk crystal in our DFT code, 2 runs (3 to 8 atoms): 4 to 5 s each on 16 vCPUs (AMD EPYC).", "HSE06 band edges of a bulk crystal in our DFT code, 2 runs (3 to 8 atoms): 3 to 8 s each on 16 vCPUs (AMD EPYC).", "r²SCAN+rVV10 relaxation of a slab in our DFT code, 3 runs (36 to 116 atoms): 30 to 492 s each on 16 vCPUs (Intel Xeon).", "r²SCAN+rVV10 single point of a slab in our DFT code, 3 runs (36 to 116 atoms): 24 to 138 s each on 16 vCPUs (AMD EPYC, Intel Xeon)."]}